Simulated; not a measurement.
{"formula": "Y2PtSi3", "space_group": "P6/mmm", "property": "orbital make-up of the electronic states", "method": {"name": "r²SCAN, with Löwdin's projections of the states", "program": "our DFT code", "known_error": "In our tests on 61 crystals, our DFT code and VASP agreed within 0.05 eV on a centre and 1 point on a share nine times in ten, but another choice of orbitals often changes a share by 10 to 60% of itself, and typically moves a centre by 0.1 eV, or by 0.3 for an early metal's d and 0.7 for a metal's p."}, "notes": ["Our DFT code projects the states on free atoms' orbitals, made orthogonal by Löwdin's method, and our own script averages over energy, so counts and shares are approximate.", "A shell's centre is the mean energy of the middle 80% of its filled states, over all its element's atoms, and its marks are the means around their 10% and 90% points. Its count includes its share of the bonds, so a formally empty shell has one too.", "Energies are from the Fermi level, and states are counted down to −12 eV, or −17 for Y 4d and Si 3p. A shell may have gaps between its marks, so its centre is a mean and needn't be a level. Weight in a distant band can pull a mark far out, and the centre too.", "Densities of states are of both spins, and are converged to about 5%, except beside narrow peaks and in dips. Those at the Fermi level are averaged over about 0.1 eV, so beside a steep edge they take in its tail.", "The rest of the states lies in shells that aren't named, such as most elements' outer s, or in no orbital, as between the atoms. Most metals' empty p shells aren't projected on, so their neighbours' counts and shares take in part of that weight.", "The d shell of Y is wide enough to take in part of the neighbours' states, so its weight in the filled states and at the Fermi level can be too high.", "These states are calculated without spin–orbit coupling, which would split Pt 5d."], "caution": "The crystal's structure or ground state is in some doubt; see the notes after the results.", "structure": {"cell": {"a": 8.098, "c": 4.12}, "sites": [["Y", "1a", 0, 0, 0], ["Y", "3f", 0.5, 0, 0], ["Pt", "2d", "1/3", "2/3", 0.5], ["Si", "6m", 0.166, 0.332, 0.5]], "relaxed_in": "r²SCAN", "starting_structure": "a guess, made by putting other elements into another crystal's structure, and relaxing or resizing it with learned potentials"}, "values": {"filled_shells": {"Y 4d": {"electrons_per_atom": 2.1, "centre_eV": -2.83, "lower_mark_eV": -8.0, "upper_mark_eV": -0.4}, "Pt 5d": {"electrons_per_atom": 9.0, "centre_eV": -4.31, "lower_mark_eV": -6.1, "upper_mark_eV": -2.3}, "Si 3p": {"electrons_per_atom": 3.0, "centre_eV": -3.9, "lower_mark_eV": -7.8, "upper_mark_eV": -1.3}}, "states_at_the_fermi_level_per_eV_per_atom": 0.36, "mean_states_per_eV_per_atom_in_ranges_from_the_fermi_level": {"−1.5 to 0 eV": 0.33, "−0.3 to 0 eV": 0.3, "0 to 0.3 eV": 0.33, "0 to 1.5 eV": 0.34}, "shares_at_the_fermi_level_percent": {"Y 4d": 59, "Si 3p": 20, "Pt 5d": 9, "the rest": 13}, "states_at_the_fermi_level_per_eV_per_atom_of_its_element": {"Y 4d": 0.63, "Pt 5d": 0.2, "Si 3p": 0.14}}, "ground_state": {"method": "r²SCAN", "program": "our DFT code", "energy_above_hull_meV_per_atom": 0, "magnetic_order": "none"}, "notes_on_the_results": {"notes": ["Within 1.5 eV of the Fermi level the density of states, per eV and atom and averaged over about 0.1 eV, is highest (0.67) at +1.45 eV. Within 1.5 eV of the Fermi level it is lowest (0.22) at +0.40 eV.", "The remaining notes are on the crystal's structure and ground state.", "Learned potentials relaxed some other structures of this formula and put them higher, and DFT didn't calculate them, so one may still be lower."]}, "run_times": {"this_property": ["Our DFT code, r²SCAN single point with density of states (12 atoms, 225 k-points, 1,600-point k-mesh for the density of states): 16 s on 16 vCPUs (AMD EPYC)."]}}